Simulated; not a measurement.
{"formula": "AgPS2", "space_group": "C2/c", "property": "elastic stiffness", "method": {"name": "r²SCAN, from the stresses under strains of about 1% with the atoms relaxed, at 0 K", "program": "dft", "known_error": "In our tests of r²SCAN on semiconductors and insulators without moments, the bulk modulus was typically 6% from the measured one (167 crystals), and the shear modulus 4%, mostly too high (57)."}, "notes": ["The constants are the independent ones, in Voigt's notation, with x along a and y in the plane of a and b.", "The first three moduli are a polycrystal's, as Hill's means of Reuss's and Voigt's bounds, and they give the sound speeds and the Debye temperature. The hydrostatic bulk modulus is a single crystal's, in the limit of zero pressure. The minimum conductivity is Cahill's estimate of what vibrations alone would carry in the same solid fully disordered, at high temperature, and isn't the crystal's.", "An elastically stable crystal can still have unstable vibrations.", "The remaining notes are on the crystal's structure and ground state.", "r²SCAN puts Cu's and Ag's filled d levels too high, so such a compound's gap is typically 0.6 to 1.1 eV too narrow, and can close."], "caution": "Some of these results are doubtful; see the notes after them.", "values": {"bulk_modulus_GPa": 23.0, "shear_modulus_GPa": 10.9, "young_modulus_GPa": 28.1, "poisson_ratio": 0.3, "elastically_stable": true, "elastic_constants_GPa": {"C11": 54.5, "C12": 23.6, "C13": 25.3, "C22": 33.3, "C23": 12.3, "C33": 27.7, "C44": 9.4, "C55": 19.4, "C66": 21.8, "C15": -14.2, "C25": -6.5, "C35": -5.0, "C46": -9.9}, "density_g_per_cm3": 3.78, "hydrostatic_bulk_modulus_GPa": 19.5, "bulk_modulus_bounds_GPa": [19.5, 26.4], "shear_modulus_bounds_GPa": [8.0, 13.7], "universal_anisotropy_index": 4.0, "bulk_over_shear_modulus": 2.12, "young_moduli_along_x_y_z_GPa": [22.5, 23.0, 15.7], "linear_compressibilities_along_x_y_z_per_TPa": [-2.0, 23.0, 30.2], "longitudinal_sound_speed_km_per_s": 3.15, "transverse_sound_speed_km_per_s": 1.7, "mean_sound_speed_km_per_s": 1.89, "debye_temperature_K": 200, "minimum_lattice_thermal_conductivity_W_per_m_K": 0.46}, "structure": {"cell": {"a": 12.59, "b": 4.573, "c": 12.398, "beta": 90.08}, "sites": [["Ag", "4a", 0, 0, 0], ["Ag", "4e", 0, 0.3546, 0.25], ["P", "8f", 0.2238, 0.1403, 0.854], ["S", "8f", 0.0925, 0.3817, 0.9053], ["S", "8f", 0.1649, 0.0282, 0.1996]], "relaxed_in": "r²SCAN", "starting_structure": "a guess, made by putting other elements into another crystal's structure, and relaxing or resizing it with learned potentials"}, "ground_state": {"method": "r²SCAN", "program": "dft", "energy_above_hull_meV_per_atom": 80, "magnetic_order": "none"}, "notes_on_the_results": {"notes": ["The crystal is so anisotropic that its polycrystal's moduli are only a rough guide.", "The remaining notes are on the crystal's structure and ground state.", "Another structure of this formula, one built by analogy with a form of AgAsS₂, in space group R-3, lies 12 meV per atom below the crystal."]}, "run_times": {"this_property": ["r²SCAN relaxation in a fixed cell for the elastic constants, 9 runs (16 atoms, 60 k-points): from 9 s (6 steps) to 35 s (7 steps) on 16 vCPUs, summing to 3.1 min."]}}